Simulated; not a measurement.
{"formula": "Ba3EuPa2O9", "space_group": "C2", "property": "orbital make-up of the electronic states", "method": {"name": "r²SCAN, with Löwdin's projections of the states", "program": "our DFT code", "known_error": "In our tests on 61 crystals, our DFT code and VASP agreed within 0.05 eV on a centre and 1 point on a share nine times in ten, but another choice of orbitals often changes a share by 10 to 60% of itself, and typically moves a centre by 0.1 eV, or by 0.3 for an early metal's d and 0.7 for a metal's p."}, "notes": ["Our DFT code projects the states on free atoms' orbitals, made orthogonal by Löwdin's method, and our own script averages over energy, so counts and shares are approximate.", "A shell's centre is the mean energy of the middle 80% of its filled states, over all its element's atoms, and its marks are the means around their 10% and 90% points. Its count includes its share of the bonds, so a formally empty shell has one too.", "What a shell has below the lowest energy that is counted, as in the 2s bands of N, O and F, is left out, so its count can be short.", "Energies are from the valence-band top, and states are counted down to −12 eV, or −17 for Ba 5p. A shell may have gaps between its marks, so its centre is a mean and needn't be a level. Weight in a distant band can pull a mark far out, and the centre too.", "In reality the 5f states of Pa are much changed by spin–orbit coupling and by correlation, which are left out, so their figures are only a rough guide.", "The shares of the highest filled and the lowest empty state are means over any states that are degenerate with them. Those within 0.3 eV can differ, since a flatter band nearby can outweigh that state.", "The rest of the states lies in shells that aren't named, such as most elements' outer s, or in no orbital, as between the atoms. Most metals' empty p shells aren't projected on, so their neighbours' counts and shares take in part of that weight.", "The empty d shell of Ba is projected on for the shares, and not for the counts.", "The d shells of Ba, Eu and Pa are wide enough to take in part of the neighbours' states, so their weight in the filled states can be too high.", "These states are calculated without spin–orbit coupling, which would split Ba 5p and Eu 4f, and could mix or swap the make-up of the band edges.", "The remaining notes are on the crystal's structure and ground state.", "Few compounds of Pa have been made, so a missing competing phase is likelier than usual.", "r²SCAN can make the volume of a compound of divalent Eu 5% too small.", "r²SCAN puts europium's filled 4f states too high, so the real gap may be much wider than r²SCAN's.", "r²SCAN can choose the wrong magnetic order, or give one to a crystal that really has none."], "caution": "The crystal's structure or ground state is in some doubt; see the notes after the results.", "values": {"filled_shells": {"Ba 5p": {"electrons_per_atom": 5.8, "centre_eV": -14.64, "lower_mark_eV": -14.9, "upper_mark_eV": -14.0}, "Eu 5d": {"electrons_per_atom": 1.0, "centre_eV": -5.42, "lower_mark_eV": -6.7, "upper_mark_eV": -4.2}, "Eu 4f": {"electrons_per_atom": 6.8, "centre_eV": -0.18, "lower_mark_eV": -0.3, "upper_mark_eV": 0.0}, "Pa 6d": {"electrons_per_atom": 1.6, "centre_eV": -6.24, "lower_mark_eV": -6.9, "upper_mark_eV": -5.3}, "Pa 5f": {"electrons_per_atom": 1.5, "centre_eV": -5.0, "lower_mark_eV": -5.9, "upper_mark_eV": -3.1}, "O 2p": {"electrons_per_atom": 4.8, "centre_eV": -5.22, "lower_mark_eV": -6.6, "upper_mark_eV": -4.1}}, "shares_within_0.3_eV_of_the_valence_band_top_percent": {"Eu 4f": 95, "Pa 5f": 2, "O 2p": 1, "Ba 5d": 1}, "shares_within_0.3_eV_of_the_conduction_band_bottom_percent": {"Pa 5f": 93, "Ba 5d": 3, "Eu 4f": 2, "O 2p": 1, "the rest": 1}, "shares_of_the_highest_filled_state_percent": {"Eu 4f": 91, "Pa 5f": 6, "O 2p": 1, "the rest": 1}, "shares_of_the_lowest_empty_state_percent": {"Pa 5f": 80, "Eu 4f": 13, "Ba 5d": 5, "O 2p": 1, "the rest": 1}, "other_spins_edge_below_the_valence_band_top_eV": 3.63, "other_spins_edge_above_the_conduction_band_bottom_eV": 0.13, "top_and_bottom_have_opposite_spins": false}, "structure": {"cell": {"a": 10.723, "b": 6.311, "c": 7.748, "beta": 90.73}, "sites": [["Ba", "2a", 0, 0, 0], ["Ba", "4c", 0.1591, 0.4852, 0.6594], ["Eu", "2b", 0, 0.9777, 0.5], ["Pa", "4c", 0.1718, 0.4909, 0.1646], ["O", "2a", 0, 0.5688, 0], ["O", "4c", 0.0688, 0.2618, 0.3103], ["O", "4c", 0.1331, 0.7245, 0.3549], ["O", "4c", 0.1567, 0.9009, 0.7183], ["O", "4c", 0.2153, 0.2444, 0.9659]], "relaxed_in": "r²SCAN", "starting_structure": "a guess, made by putting other elements into another crystal's structure, and relaxing or resizing it with learned potentials"}, "ground_state": {"method": "r²SCAN", "program": "our DFT code", "energy_above_hull_meV_per_atom": 0, "magnetic_order": "ferromagnetic", "kind_of_order_is_decided_in_this_method": false}, "notes_on_the_results": {"notes": ["The highest energy at which Ba 5p holds most of the states is −14.33 eV, and the next band begins 7.25 eV above that.", "The remaining notes are on the crystal's structure and ground state.", "The crystal's relaxation began in space group P1 with 15 atoms in the primitive cell, and ended within 0.03 Å of the higher symmetry of space group C2.", "The magnetic order is undecided, since the lowest states are too close to rank with confidence."]}, "run_times": {"this_property": ["Our DFT code, r²SCAN single point with density of states, 2 runs (15 atoms, 245 k-points, 700-point k-mesh for the density of states, spin-polarised): 4.4 to 7.0 min each on 16 vCPUs.", "Of these, the runs added for the analysis of the shells (methods run: r²SCAN) used 70 vCPU-minutes.", "Of these, the runs added for the analysis of the band edges (methods run: r²SCAN) used 1.9 vCPU-hours.", "A calculation may also rest on runs that weren't added for it."]}}